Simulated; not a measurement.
{"series": "Single impacts of Ar on a rearranged form of bare β-Si₃N₄(0001), along the normal, aimed at a point 0.1 Å from the highest Si atom", "what_changes": "the impact's energy", "about": "These values are gathered from the members' own records, and the series may have further members that aren't given here. A pair of members is compared in the methods that have both. The methods disagree on it if two put it in opposite orders, each by more than any stated margin, and it's otherwise too close to tell if one is within that margin. Signs are counted likewise. A percentage is null where the mean size is within the margin. Agreement between methods doesn't show that they're right.", "quantities": [{"quantity": "the share of its energy that the projectile takes away, in %", "methods_and_checks": ["Each value is from one trajectory of a neutral atom into a slab at rest, by Born–Oppenheimer dynamics in VASP in the functional that is named. It hasn't been checked against measurements. The periodic cells are small, which can change what leaves and the damage. Such cells were tested against much larger ones with Ar, on a learned potential. Where either cell lost an atom off its top, both lost as many in about 70%. The counts of broken bonds differed by 28% of their mean. Bonds are judged by distance."], "members": [{"member": "15 eV", "note": "In r²SCAN: The Ar is reflected, and keeps 2.28 eV (15.2% of its energy). Nothing else leaves within 198 fs. No bond is left broken or new.", "r²SCAN": 15.2}, {"member": "25 eV", "note": "In r²SCAN: The Ar is reflected, and keeps 2.31 eV (9.2% of its energy). Nothing else leaves within 208 fs. No bond is left broken or new.", "r²SCAN": 9.2}, {"member": "35 eV", "note": "In r²SCAN: The Ar is reflected, and keeps 2.16 eV (6.2% of its energy). Nothing else leaves within 285 fs. Once relaxed, atoms of the slab that have moved by over 1 Å: none. The furthest move is 0.86 Å. Bonds between its remaining atoms that are broken: 2 Si–N. New ones: none.", "r²SCAN": 6.2}, {"member": "50 eV", "note": "In r²SCAN: The Ar is reflected, and keeps 1.93 eV (3.9% of its energy). Nothing else leaves within 392 fs. Once relaxed, atoms of the slab that have moved by over 1 Å: 2 Si and 1 N (the deepest began 0.7 Å beneath the host's top). The furthest move is 4.75 Å. Bonds between its remaining atoms that are broken: 4 Si–N. New ones: 1 Si–N (1.82 Å). Its own record lists a doubt.", "r²SCAN": 3.9}, {"member": "75 eV", "note": "In r²SCAN: The Ar is reflected, and keeps 1.77 eV (2.4% of its energy). Nothing else leaves within 278 fs. The impact reaches the slab's back, so the slab wasn't relaxed. Its own record lists a doubt.", "r²SCAN": 2.4}]}, {"quantity": "the projectile's greatest depth beneath the host's highest atom, in Å", "methods_and_checks": ["Each value is from one trajectory of a neutral atom into a slab at rest, by Born–Oppenheimer dynamics in VASP in the functional that is named. It hasn't been checked against measurements."], "members": [{"member": "15 eV", "r²SCAN": -0.76}, {"member": "25 eV", "r²SCAN": -0.59}, {"member": "35 eV", "r²SCAN": -0.47}, {"member": "50 eV", "note": "Its own record lists a doubt.", "r²SCAN": -0.35}, {"member": "75 eV", "note": "Its own record lists a doubt.", "r²SCAN": -0.18}]}, {"quantity": "the greatest kinetic energy of any of the slab's atoms, in eV", "methods_and_checks": ["Each value is from one trajectory of a neutral atom into a slab at rest, by Born–Oppenheimer dynamics in VASP in the functional that is named. It hasn't been checked against measurements."], "members": [{"member": "15 eV", "r²SCAN": 3.83}, {"member": "25 eV", "r²SCAN": 8.73}, {"member": "35 eV", "r²SCAN": 14.42}, {"member": "50 eV", "note": "Its own record lists a doubt.", "r²SCAN": 24.11}, {"member": "75 eV", "note": "Its own record lists a doubt.", "r²SCAN": 41.9}]}, {"quantity": "the potential energy at the step with the greatest force on the projectile, in eV", "methods_and_checks": ["Single points in VASP on structures from one r²SCAN trajectory for each member, counted from the slab at rest and the projectile far away. All the methods share those structures, and what an impact leaves is partly chance, so their agreement doesn't make a jump between members a trend. No such energy has been checked against a measurement."], "members": [{"member": "15 eV", "r²SCAN": 9.14, "r²SCAN+rVV10": 9.0, "PBEsol": 8.76, "RPBE": 9.84}, {"member": "25 eV", "r²SCAN": 14.46, "r²SCAN+rVV10": 14.31, "PBEsol": 13.96, "RPBE": 15.19}, {"member": "35 eV", "r²SCAN": 19.6, "r²SCAN+rVV10": 19.45, "PBEsol": 19.0, "RPBE": 20.35}, {"member": "50 eV", "note": "Its own record lists a doubt.", "r²SCAN": 26.51, "r²SCAN+rVV10": 26.36, "PBEsol": 25.78, "RPBE": 27.27}, {"member": "75 eV", "note": "Its own record lists a doubt.", "r²SCAN": 37.43, "r²SCAN+rVV10": 37.29, "PBEsol": 36.53, "RPBE": 38.13}], "agreement": {"margin": 0.2, "all methods": {"on_each_member's_sign": {"agree": 5, "disagree": 0}, "on_each_pair's_order": {"agree": 10, "disagree": 0}}, "r²SCAN+rVV10 against r²SCAN": {"on_each_member's_sign": {"agree": 5, "disagree": 0}, "on_each_pair's_order": {"agree": 10, "disagree": 0}, "mean_difference": -0.146, "mean_absolute_difference_as_percent_of_the_mean_size": 0.7, "mean_absolute_difference_in_changes_between_members_as_percent_of_their_mean_size": 0.0}, "PBEsol against r²SCAN": {"on_each_member's_sign": {"agree": 5, "disagree": 0}, "on_each_pair's_order": {"agree": 10, "disagree": 0}, "mean_difference": -0.622, "mean_absolute_difference_as_percent_of_the_mean_size": 2.9, "mean_absolute_difference_in_changes_between_members_as_percent_of_their_mean_size": 1.9}, "RPBE against r²SCAN": {"on_each_member's_sign": {"agree": 5, "disagree": 0}, "on_each_pair's_order": {"agree": 10, "disagree": 0}, "mean_difference": 0.728, "mean_absolute_difference_as_percent_of_the_mean_size": 3.4, "mean_absolute_difference_in_changes_between_members_as_percent_of_their_mean_size": 0.2}}}, {"quantity": "the lasting energy of the relaxed slab and of all that left it, in eV", "methods_and_checks": ["Single points in VASP on structures from one r²SCAN trajectory for each member, counted from the slab at rest and the projectile far away. All the methods share those structures, and what an impact leaves is partly chance, so their agreement doesn't make a jump between members a trend. No such energy has been checked against a measurement. The periodic cells are small, which can change what leaves and the damage. Such cells were tested against much larger ones with Ar, on a learned potential. Where either cell lost an atom off its top, both lost as many in about 70%. The counts of broken bonds differed by 28% of their mean. Bonds are judged by distance."], "members": [{"member": "15 eV", "note": "No bond is left broken or new."}, {"member": "25 eV", "note": "No bond is left broken or new."}, {"member": "35 eV", "r²SCAN": 0.68, "r²SCAN+rVV10": 0.7, "PBEsol": 1.04, "RPBE": 0.78}, {"member": "50 eV", "note": "Its own record lists a doubt.", "r²SCAN": 4.36, "r²SCAN+rVV10": 4.45, "PBEsol": 4.84, "RPBE": 3.98}, {"member": "75 eV", "note": "The impact reaches the slab's back, so the slab wasn't relaxed. Its own record lists a doubt."}], "agreement": {"margin": 0.3, "all methods": {"on_each_member's_sign": {"agree": 2, "disagree": 0}, "on_each_pair's_order": {"agree": 1, "disagree": 0}}, "r²SCAN+rVV10 against r²SCAN": {"on_each_member's_sign": {"agree": 2, "disagree": 0}, "on_each_pair's_order": {"agree": 1, "disagree": 0}, "mean_difference": 0.055, "mean_absolute_difference_as_percent_of_the_mean_size": 2.2, "mean_absolute_difference_in_changes_between_members_as_percent_of_their_mean_size": 1.9}, "PBEsol against r²SCAN": {"on_each_member's_sign": {"agree": 2, "disagree": 0}, "on_each_pair's_order": {"agree": 1, "disagree": 0}, "mean_difference": 0.42, "mean_absolute_difference_as_percent_of_the_mean_size": 16.7, "mean_absolute_difference_in_changes_between_members_as_percent_of_their_mean_size": 3.3}, "RPBE against r²SCAN": {"on_each_member's_sign": {"agree": 2, "disagree": 0}, "on_each_pair's_order": {"agree": 1, "disagree": 0}, "mean_difference": -0.14, "mean_absolute_difference_as_percent_of_the_mean_size": 9.5, "mean_absolute_difference_in_changes_between_members_as_percent_of_their_mean_size": 13.0}}}]}